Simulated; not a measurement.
{"title": "Diffusion of P through Cu, as an interstitial", "series": ["Light impurities in Cu, between the sites", "P in elemental metals, between the sites"], "method": "Plane-wave PAW DFT in VASP 6.6.1, in a neutral periodic cell of the ideal crystal, of fixed size, with no spin–orbit coupling. The supercells have no spin, though PBEsol tested the guest's main structures for a moment. The learned potentials PET-MAD-S 1.6 and PET-OMat-S 1.0 proposed structures and shaped the optimiser's steps, and give none of the values. r²SCAN relaxed them with quicker settings: a coarse 2×2×2 k-mesh, a smearing of 0.2 eV, a cutoff of 400 eV, and softer PAW datasets, some with fewer semicore shells. Those also gave the guest's force constants, by central differences with the host held still. Its final energies are single points at 500 eV, with the recommended or harder datasets, on a 6×6×6 mesh in the coarse mesh's density (Harris's energy), extrapolated from a smearing of 0.1 eV to none. For those each structure was given any symmetry that it had within 0.1 Å, and stretched to those datasets' lattice, which was relaxed at 800 eV. r²SCAN+rVV10, PBEsol and RPBE gave single points at those structures on the coarse mesh, stretched to each one's own lattice (for r²SCAN+rVV10 only to first order, by the pressure), and take r²SCAN's correction for the mesh and its force constants. Each relaxed its own gases and elements.", "search": "Between them the potentials found 6 forms and tried 81 paths. r²SCAN's runs on those that could matter numbered 7 for single points, 2 for relaxations and 1 for searches for saddles. Each new saddle that converged was followed down to its ends. Twenty random cases were searched again, harder and from another seed but with the same potentials. They gave no path that was over 0.02 eV (1%) lower. The guest may push out a host atom that stays near, but the crystal has no other defect. In a real film, grain boundaries are often much faster than the lattice.", "definitions": "A migration barrier is the highest saddle of the lowest path found on which the guest can travel without end in those directions, over its lowest form. Directions are on the conventional cell's three axes. The diffusivity is a lone interstitial's, from harmonic transition-state theory for each hop found, summed over the crystal's network of them. It counts only the guest's own vibrations, and leaves out the host's, tunnelling, recrossing, expansion, melting and changes of phase. The theory fails where a barrier is under a few kT, and an error of 0.1 eV is 0.75 decades at 400 °C. The activation energy and D₀ are those of the tangent to ln D against 1/kT. The permeability is the interstitials' steady flux times a film's thickness, with 1 bar of each named gas on one side and no guest on the other. It assumes a dilute solution, surfaces in equilibrium with the gases, and that no compound of the guest forms, so under a reactive gas it's only a coefficient, to be scaled down to the guest's real activity. A relaxation volume is the defect's swelling of the crystal at a fixed shape: the rise in the cell's pressure times its volume, over the bulk modulus for an even scaling of the perfect crystal. A free crystal's can differ much where the crystal is anisotropic or its atoms shift under pressure, and a small one even in sign. The strain energy is roughly what the even swelling would release, and hasn't been taken off.", "known_errors": "We found no sound measurement for this sort of guest and host, so these values are unchecked. In tests, a still finer mesh moved barriers by up to 0.04 eV (3%) in eight cases, harder datasets at 600 eV by up to 0.01 eV (1%) in six, and a self-consistent density by as much in five. The fine mesh's own correction can be 0.2 eV (about 10%), so the path that the coarse one chose may not be quite the lowest. The cell's size wasn't tested. Relaxation volumes come from the coarse mesh, and were up to 12% off for five interstitials, and probably about 20% for copper's vacancy, though one doubtful test gave 50%. A hop that seemed to lie well under the highest had only one single point, which can miss its top.", "host": {"name": "Cu", "structure": "face-centred cubic", "space_group": "Fm-3m (225)", "r²SCAN lattice constants, Å": [3.574, 3.574, 3.574], "r²SCAN bulk modulus, under a uniform stretch with no relaxation, GPa": 162, "supercell": "108 sites, about 11 Å or more from their images"}, "traps": "In r²SCAN, a vacancy binds this guest by 3.48 eV. With vacancies in equilibrium, r²SCAN has only about 10^-17 of the guests as interstitials at 400 °C. So a measured diffusivity would be that much lower, unless the guest moves faster with vacancies, which wasn't calculated. Such traps lower the effective diffusivity, but not the steady permeation by interstitials.", "values": {"migration barrier in all three dimensions, eV": {"static": {"r²SCAN": 0.63, "r²SCAN+rVV10": 0.65, "PBEsol": 0.64, "RPBE": 0.54}, "with zero-point energies": {"r²SCAN": 0.61, "r²SCAN+rVV10": 0.63, "PBEsol": 0.62, "RPBE": 0.53}}, "agreement": "r²SCAN, r²SCAN+rVV10, PBEsol and RPBE put the lowest static barrier from 0.54 to 0.65 eV, a spread of 17% of r²SCAN's value.", "diffusivity": {"log₁₀ D, with D in m²/s": {"100 °C": {"r²SCAN": -15.3, "r²SCAN+rVV10": -15.6, "PBEsol": -15.5, "RPBE": -14.3}, "400 °C": {"r²SCAN": -11.6, "r²SCAN+rVV10": -11.8, "PBEsol": -11.7, "RPBE": -11.1}, "800 °C": {"r²SCAN": -9.9, "r²SCAN+rVV10": -10.0, "PBEsol": -10.0, "RPBE": -9.6}}, "activation energy at 400 °C, eV": {"r²SCAN": 0.61, "r²SCAN+rVV10": 0.63, "PBEsol": 0.62, "RPBE": 0.53}, "log₁₀ D₀ at 400 °C, with D₀ in m²/s": {"r²SCAN": -7.0, "r²SCAN+rVV10": -7.0, "PBEsol": -7.0, "RPBE": -7.1}}, "log₁₀ of the permeability, in atoms m⁻¹ s⁻¹": {"under P₂": {"100 °C": {"r²SCAN": -10.0, "r²SCAN+rVV10": -10.1, "PBEsol": -7.8, "RPBE": -9.3}, "400 °C": {"r²SCAN": 2.6, "r²SCAN+rVV10": 2.5, "PBEsol": 3.8, "RPBE": 2.9}, "800 °C": {"r²SCAN": 8.4, "r²SCAN+rVV10": 8.4, "PBEsol": 9.2, "RPBE": 8.7}}, "under PH₃ and H₂": {"100 °C": {"r²SCAN": -16.3, "r²SCAN+rVV10": -16.4, "PBEsol": -15.5, "RPBE": -13.5}, "400 °C": {"r²SCAN": 1.5, "r²SCAN+rVV10": 1.4, "PBEsol": 1.9, "RPBE": 3.0}, "800 °C": {"r²SCAN": 9.9, "r²SCAN+rVV10": 9.9, "PBEsol": 10.2, "RPBE": 10.8}}}}, "the lowest form, in r²SCAN": {"form": "The guest lies 1.16 Å from the nearest site, which is one of Cu. Site with no atom of its own within 0.7 Å: Cu (1.2 Å from the guest). An atom of Cu (2.1 Å from the guest) lies off the sites, or shares one.", "guest's nearest atoms' distances, Å": {"Cu": [2.06, 2.16, 2.16, 2.16, 2.16, 2.44]}, "guest's Bader charge, e": -0.38, "guest's Bader volume, Å³": 12.8, "quanta of the guest's vibrations, meV": [42, 42, 50], "relaxation volume, Å³": 21.9, "strain energy of the fixed cell, eV": 0.2, "atoms around the guest (x y z from it, Å)": "Cu 2.06 0.00 0.00; Cu -0.76 -2.02 0.00; Cu -0.76 0.00 -2.02; Cu -0.76 0.00 2.02; Cu -0.76 2.02 0.00; Cu -2.44 0.00 0.00; Cu 1.17 -1.73 -1.73; Cu 1.17 -1.73 1.73; Cu 1.17 1.73 -1.73; Cu 1.17 1.73 1.73"}, "the highest saddle for travel in all three dimensions, in r²SCAN": {"on a hop in which": "the guest moves 1.76 Å", "form": "The guest lies 1.27 Å from the nearest site, which is one of Cu. Sites with no atom of their own within 0.7 Å: Cu (1.3 Å from the guest), Cu (1.3 Å from the guest). An atom of Cu (2.0 Å from the guest) lies off the sites, or shares one. An atom of Cu (2.0 Å from the guest) lies off the sites, or shares one.", "guest's nearest atoms' distances, Å": {"Cu": [2.03, 2.03, 2.28, 2.28, 2.28, 2.28]}, "guest's Bader charge, e": -0.31, "guest's Bader volume, Å³": 12.9, "quanta of the guest's vibrations across the path, meV": [35, 66], "relaxation volume, Å³": 23.4, "strain energy of the fixed cell, eV": 0.22, "atoms around the guest (x y z from it, Å)": "Cu -1.43 -1.43 0.00; Cu 1.43 1.43 0.00; Cu 0.91 -0.91 -1.88; Cu 0.91 -0.91 1.88; Cu -0.91 0.91 -1.88; Cu -0.91 0.91 1.88; Cu 2.67 -0.86 0.00; Cu -2.67 0.86 0.00; Cu -0.86 2.67 0.00; Cu 0.86 -2.67 0.00; Cu -2.77 -0.93 -1.90; Cu -2.77 -0.93 1.90; Cu 2.77 0.93 -1.90; Cu 2.77 0.93 1.90; Cu 0.93 2.77 -1.90; Cu 0.93 2.77 1.90; Cu -0.93 -2.77 -1.90; Cu -0.93 -2.77 1.90"}, "path": {"about": "These hops can be repeated without end, with any steps between forms that differ by under 0.35 Å, which are taken to have no barrier and aren't listed. Energies here are r²SCAN's with the quicker settings, which can be 0.1 eV or more off, over form A, which is the lowest. A form with no energy wasn't fully relaxed in DFT, and its shape may be a learned potential's.", "forms": {"A": {"energy, eV": 0.0, "form": "The guest lies 1.16 Å from the nearest site, which is one of Cu. Site with no atom of its own within 0.7 Å: Cu (1.2 Å from the guest). An atom of Cu (2.1 Å from the guest) lies off the sites, or shares one.", "guest's nearest atoms' distances, Å": {"Cu": [2.06, 2.16, 2.16, 2.16, 2.16, 2.44]}}, "B": {"energy, eV": 0.06, "form": "The guest lies 1.56 Å from the nearest site, which is one of Cu.", "guest's nearest atoms' distances, Å": {"Cu": [2.09, 2.09, 2.09, 2.23, 2.23, 2.23, 2.53]}}}, "hops": [{"from": "A", "to": "B", "top, eV": null, "note": "No saddle was shown to join these forms. The path is a learned potential's or a straight one, which DFT checked only by single points."}, {"from": "B", "to": "B", "in which": "the guest moves 1.76 Å", "top, eV": 0.57}, {"from": "B", "to": "A", "top, eV": null, "note": "No saddle was shown to join these forms. The path is a learned potential's or a straight one, which DFT checked only by single points."}]}, "run_times": ["a perfect crystal, relaxed in r²SCAN in VASP, 3 runs (1 atoms): 43 to 139 s each on 32 vCPUs (AMD EPYC).", "a perfect crystal, relaxed in PBEsol in VASP, 2 runs (1 atoms): 47 to 59 s each on 32 vCPUs (AMD EPYC).", "a perfect crystal, relaxed in RPBE in VASP, 2 runs (1 atoms): 54 to 70 s each on 32 vCPUs (AMD EPYC, Intel Xeon).", "a perfect crystal, relaxed in r²SCAN+rVV10 in VASP, 2 runs (1 atoms): 77 to 83 s each on 32 vCPUs (Intel Xeon).", "a reference gas, relaxed in r²SCAN in VASP, with its vibrations, 3 runs (2 to 4 atoms): 186 to 377 s each on 16 vCPUs (AMD EPYC).", "a reference gas, relaxed in PBEsol in VASP, with its vibrations, 3 runs (2 to 4 atoms): 65 to 195 s each on 16 vCPUs (AMD EPYC, Intel Xeon).", "a reference gas, relaxed in RPBE in VASP, with its vibrations, 3 runs (2 to 4 atoms): 90 to 153 s each on 16 vCPUs (AMD EPYC).", "a reference gas, relaxed in r²SCAN+rVV10 in VASP, with its vibrations, 3 runs (2 to 4 atoms): 446 to 859 s each on 16 vCPUs (AMD EPYC).", "single points in r²SCAN and r²SCAN+rVV10 in VASP, with Bader charges by critic2, and r²SCAN's levels on the fine mesh, 4 runs (108 to 109 atoms): 1,511 to 3,649 s each on 32 vCPUs (AMD EPYC, Intel Xeon).", "a PBEsol single point in VASP, on the coarse mesh, 4 runs (108 to 109 atoms): 598 to 848 s each on 16 vCPUs (AMD EPYC).", "a RPBE single point in VASP, on the coarse mesh, 4 runs (108 to 109 atoms): 669 to 999 s each on 16 vCPUs (AMD EPYC, Intel Xeon).", "a search for forms and paths with the learned potential PET-MAD-S 1.6, which only proposes structures (109 atoms): 884 s on 8 vCPUs (AMD EPYC).", "a search for forms and paths with the learned potential PET-OMat-S 1.0, which only proposes structures (109 atoms): 295 s on 8 vCPUs (Intel Xeon).", "the choice of the next runs, with any further paths from the learned potential PET-MAD-S 1.6, 4 runs: 2 to 3 s each on 4 vCPUs (AMD EPYC).", "a r²SCAN single point in VASP, to screen a proposed structure, 7 runs (109 atoms): 491 to 997 s each on 16 vCPUs (AMD EPYC).", "a r²SCAN relaxation in VASP, with the guest's force constants, 2 runs (109 atoms): 1,581 to 2,061 s each on 32 vCPUs (AMD EPYC).", "a r²SCAN search for a saddle in VASP, with the guest's force constants and a descent to its ends (109 atoms): 3,745 s on 32 vCPUs (AMD EPYC).", "PBEsol single points in VASP, with and without spin, 2 runs (109 atoms): 1,156 to 1,680 s each on 16 vCPUs (AMD EPYC)."]}